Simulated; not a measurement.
{"title": "Ordered monolayers of R–COOH (R = octadecyl) on bare tetragonal SrTiO₃(001), SrO-ended", "method": "Plane-wave PAW DFT in VASP 6.6.1, at 0 K with no vibrations. rev-vdW-DF2 relaxed the structures, and r²SCAN+rVV10, optB88-vdW and BEEF-vdW are single points on those. The three vdW-DFs use VASP's recommended PAW datasets at 500 eV, and r²SCAN+rVV10 harder ones at 600 eV. The single points have real-space projectors, a dipole correction and on a metal a finer mesh of k-points than the relaxations. Smearing is Gaussian, of 0.15 eV on a metal and otherwise 0.03, and energies are extrapolated to none. At each density, rigid molecules with extended chains were packed from random starts, the learned potential PET-MAD-S with D3 relaxed and varied the best of those, and DFT relaxed the lowest few. The free molecule is the lowest of up to four conformers, with its chain extended. A second search on the potential began from the lowest arrangements of the heads and their protons that it had found with ethyl tails.", "known_errors": "This kind of calculation missed our marks against measured monolayers, each of which was compared at its measured density, or else at the one with the lowest energy per molecule. For 33 layers the change of work function was off by 0.5 to 0.6 eV (69 to 87%, by the functional), mostly too negative, which is about as poor as guessing one value. Only 8 of those were measured from a clean face, and there rev-vdW-DF2 was off by 0.4 eV (56%). The tilts of 22 were off by 23° (109%), mostly too large. The thicknesses of 13 were off by 18%, and the densities of 18 by 19%, both mostly too small. The energies are unchecked. A second, harder search of 55 random layers found a packing over 0.1 eV lower for 3 of them, by up to 0.3 eV (16%). It moved their changes of work function, which depend strongly on the packing, by about 0.14 eV (12%) on average, and by up to 1.6 eV. Finer k-points moved 16 layers' energies by at most 0.02 eV (0.3% on average). The layer is a perfect crystal with at most three molecules in its cell, on a flat face. So small a cell can space the heads unevenly, which overstates a layer's crowding. A real layer has disordered chains, domains and pinholes, and may rebuild the face, as thiolates do on Cu, Ag and Au by binding adatoms. The search started from the stated form of the head, with acidic protons free to move, so another form may be lower. No barrier to forming the layer, or to its falling apart, was calculated. The energies leave out the entropy that a gas loses on binding, and any solvent, so they don't by themselves say which density forms. ", "face": {"name": "bare tetragonal SrTiO₃(001), SrO-ended", "made": "The slab was cut from the bulk crystal, with 5 planes, of which the lowest 2 are held. Its back is bare and relaxed. It keeps the lattice constants of r²SCAN+rVV10, and was relaxed again in each layer's own cell.", "caveat": "This slab is the plain cut of the crystal's low-temperature form, and leaves out any reconstruction of the real face.", "known_error": "This slab is thin: with four more planes, one layer's change of work function grew by 0.29 eV (12%), and the energy moved by at most 0.05 eV (4%). "}, "molecule": {"formula": "C₁₉H₃₈O₂", "smiles": "OC(=O)CCCCCCCCCCCCCCCCCC", "R": "octadecyl"}, "equation": "R–COOH → RCOO* + H*", "notation": "* marks what is on the face, and a negative energy is downhill from the clean face and the gas. The H* is on one of the face's anions. A tilt is from the face's normal, and the thickness runs from the clean face's highest atom to each molecule's highest, both other than H, and is averaged over the cell's molecules. The change of work function is that of the vacuum level over the face, against that under the slab. It leaves out band bending.", "layers": [{"molecules_per_nm²": 4.95, "area_per_molecule_Å²": 20.2, "molecules_in_the_cell": 3, "k_points": "3×2", "energy_of_the_equation_per_molecule_eV": {"rev-vdW-DF2": -3.43, "r²SCAN+rVV10": -3.63, "optB88-vdW": -4.21, "BEEF-vdW": -2.97}, "energy_per_area_in_rev-vdW-DF2_eV_per_nm²": -17.0, "change_of_work_function_eV": {"rev-vdW-DF2": 2.01, "r²SCAN+rVV10": 2.2, "optB88-vdW": 2.05, "BEEF-vdW": 2.18}, "tilt_of_each_tail_degrees": [32, 32, 32], "thickness_Å": 22.3, "gauche_bonds_within_the_cell's_tails": 0, "each_molecule's_bonds_to_the_face_Å": ["O–Sr 2.51, O–Sr 2.54, O–Sr 2.85", "O–Sr 2.49, O–Sr 2.52", "O–Sr 2.56, O–Sr 2.59, O–Sr 2.60, O–Sr 2.85"], "packings_relaxed_with_the_potential": 480, "DFT's_other_packings_above_it_eV_per_molecule": [0.0, 0.03]}, {"molecules_per_nm²": 3.3, "area_per_molecule_Å²": 30.3, "molecules_in_the_cell": 1, "k_points": "3×3", "energy_of_the_equation_per_molecule_eV": {"rev-vdW-DF2": -3.69, "r²SCAN+rVV10": -3.91, "optB88-vdW": -4.48, "BEEF-vdW": -3.29}, "energy_per_area_in_rev-vdW-DF2_eV_per_nm²": -12.2, "change_of_work_function_eV": {"rev-vdW-DF2": 1.49, "r²SCAN+rVV10": 1.64, "optB88-vdW": 1.52, "BEEF-vdW": 1.6}, "tilt_of_each_tail_degrees": [54], "thickness_Å": 15.5, "gauche_bonds_within_the_cell's_tails": 0, "each_molecule's_bonds_to_the_face_Å": ["O–Sr 2.63, O–Sr 2.64, O–Sr 2.72, O–Sr 2.75"], "packings_relaxed_with_the_potential": 233, "DFT's_other_packings_above_it_eV_per_molecule": [0.0, 0.09]}], "between_the_densities": {"molecules_per_nm²_with_the_lowest_energy_per_molecule": {"rev-vdW-DF2": 3.3, "r²SCAN+rVV10": 3.3, "optB88-vdW": 3.3, "BEEF-vdW": 3.3}, "one_density_is_within_0.05_eV_of_the_lowest_in_every_method": true, "energy_of_each_added_molecule_eV": {"from 3.30 to 4.95 per nm²": {"rev-vdW-DF2": -2.9, "r²SCAN+rVV10": -3.1, "optB88-vdW": -3.7, "BEEF-vdW": -2.3}}, "note": "An added molecule's energy is a small difference between two layers, which magnifies their errors several times."}, "structure_of_one_layer": {"molecules_per_nm²": 4.95, "cell_Å": [[5.502, 0.0, 0.0], [0.0, 11.005, 0.0], [0.0, 0.0, 54.0]], "atoms_Å": ["Sr 2.75 0.00 1.19 held", "Sr 5.50 2.75 1.19 held", "O 5.50 0.00 1.00 held", "O 2.75 2.75 1.00 held", "Ti 2.75 2.75 2.92 held", "Ti 5.50 0.00 2.92 held", "O 1.31 1.44 2.95 held", "O 4.19 4.06 2.96 held", "O 4.06 1.31 2.96 held", "O 1.44 4.19 2.95 held", "Sr 5.50 2.78 4.98", "Sr 2.75 -0.01 4.95", "O 2.73 2.75 4.93", "O -0.02 -0.01 4.94", "Ti 5.50 -0.06 6.87", "Ti 2.73 2.73 6.83", "O 4.23 4.01 6.84", "O 1.28 1.51 6.89", "O 1.51 4.23 6.97", "O 4.04 1.28 6.88", "Sr 2.76 0.02 8.81", "Sr 5.49 2.77 8.84", "O 5.68 0.23 8.92", "O 2.95 2.62 8.94", "Sr 2.75 5.50 1.19 held", "Sr 5.50 8.26 1.19 held", "O 5.50 5.50 1.00 held", "O 2.75 8.25 1.00 held", "Ti 2.75 8.26 2.92 held", "Ti 5.50 5.50 2.92 held", "O 1.31 6.94 2.95 held", "O 4.19 9.57 2.96 held", "O 4.06 6.82 2.96 held", "O 1.44 9.69 2.95 held", "Sr 5.48 8.19 5.02", "Sr 2.74 5.50 5.00", "O 2.75 8.24 4.98", "O 0.04 5.54 4.94", "Ti 5.44 5.48 7.03", "Ti 2.69 8.23 6.91", "O 4.29 9.53 7.02", "O 1.25 7.04 7.06", "O 1.54 9.80 6.84", "O 3.97 6.78 6.97", "Sr 2.64 5.39 9.01", "Sr 5.27 7.93 9.31", "O 5.41 5.41 8.85", "O 2.80 8.49 8.94", "O 7.19 3.90 10.83", "C 6.33 3.43 11.69", "O 5.36 2.70 11.35", "C 6.56 3.73 13.15", "C 7.64 2.82 13.74", "C 7.81 3.06 15.24", "C 8.88 2.20 15.90", "C 9.01 2.47 17.40", "C 10.09 1.63 18.09", "C 10.22 1.92 19.58", "C 11.30 1.09 20.27", "C 11.42 1.38 21.77", "C 12.51 0.55 22.46", "C 12.64 0.85 23.95", "C 13.72 0.02 24.64", "C 13.85 0.32 26.14", "C 14.94 -0.49 26.83", "C 15.06 -0.19 28.32", "C 16.15 -1.00 29.03", "C 16.27 -0.69 30.52", "C 17.35 -1.52 31.22", "H 5.61 3.59 13.69", "H 6.86 4.79 13.26", "H 8.60 2.99 13.21", "H 7.38 1.76 13.55", "H 6.84 2.88 15.75", "H 8.04 4.13 15.42", "H 8.65 1.13 15.75", "H 9.85 2.37 15.41", "H 8.04 2.29 17.90", "H 9.23 3.55 17.56", "H 11.07 1.82 17.59", "H 9.87 0.56 17.94", "H 10.43 3.00 19.74", "H 9.24 1.74 20.08", "H 11.09 0.01 20.12", "H 12.27 1.28 19.78", "H 11.63 2.46 21.92", "H 10.45 1.19 22.26", "H 13.48 0.74 21.96", "H 12.30 -0.52 22.31", "H 12.84 1.93 24.10", "H 11.66 0.66 24.44", "H 14.70 0.21 24.15", "H 13.52 -1.05 24.50", "H 14.05 1.40 26.28", "H 12.88 0.13 26.63", "H 15.91 -0.30 26.34", "H 14.74 -1.57 26.69", "H 15.26 0.89 28.46", "H 14.09 -0.37 28.82", "H 15.94 -2.08 28.89", "H 17.12 -0.82 28.54", "H 16.47 0.39 30.65", "H 15.29 -0.87 31.01", "H 17.43 -1.26 32.28", "H 18.33 -1.35 30.75", "H 17.14 -2.59 31.14", "O 3.04 10.98 11.28", "C 4.12 10.49 11.71", "O 4.92 9.77 10.99", "C 4.53 10.81 13.14", "C 5.69 10.01 13.72", "C 5.91 10.34 15.20", "C 7.00 9.51 15.87", "C 7.15 9.81 17.36", "C 8.22 8.98 18.06", "C 8.36 9.27 19.55", "C 9.44 8.44 20.24", "C 9.57 8.73 21.74", "C 10.65 7.90 22.43", "C 10.78 8.19 23.92", "C 11.87 7.37 24.61", "C 12.00 7.67 26.10", "C 13.09 6.85 26.80", "C 13.21 7.16 28.29", "C 14.29 6.34 29.00", "C 14.42 6.65 30.49", "C 15.50 5.82 31.18", "H 3.63 10.72 13.77", "H 4.77 11.90 13.12", "H 6.61 10.22 13.13", "H 5.50 8.93 13.60", "H 4.96 10.19 15.74", "H 6.15 11.42 15.30", "H 6.77 8.43 15.74", "H 7.97 9.67 15.37", "H 6.18 9.65 17.87", "H 7.37 10.89 17.50", "H 9.20 9.15 17.56", "H 8.01 7.90 17.91", "H 8.57 10.35 19.70", "H 7.38 9.09 20.05", "H 9.23 7.36 20.09", "H 10.41 8.63 19.75", "H 9.78 9.81 21.89", "H 8.60 8.54 22.23", "H 11.63 8.09 21.93", "H 10.45 6.83 22.28", "H 10.99 9.27 24.07", "H 9.81 8.00 24.42", "H 12.84 7.56 24.11", "H 11.66 6.29 24.47", "H 12.21 8.75 26.25", "H 11.03 7.48 26.60", "H 14.06 7.04 26.30", "H 12.89 5.77 26.66", "H 13.42 8.24 28.43", "H 12.24 6.97 28.78", "H 14.09 5.26 28.86", "H 15.27 6.52 28.50", "H 14.63 7.73 30.62", "H 13.44 6.47 30.98", "H 15.59 6.08 32.25", "H 16.49 5.99 30.72", "H 15.29 4.74 31.11", "O 3.79 6.65 10.97", "C 2.73 7.00 11.59", "O 1.63 7.21 10.97", "C 2.80 7.21 13.09", "C 3.92 6.42 13.76", "C 4.04 6.70 15.26", "C 5.14 5.88 15.93", "C 5.29 6.16 17.42", "C 6.38 5.32 18.09", "C 6.52 5.60 19.59", "C 7.61 4.76 20.27", "C 7.74 5.05 21.76", "C 8.83 4.22 22.44", "C 8.96 4.52 23.94", "C 10.05 3.69 24.63", "C 10.18 3.99 26.12", "C 11.26 3.17 26.82", "C 11.39 3.48 28.31", "C 12.47 2.66 29.02", "C 12.59 2.98 30.51", "C 13.68 2.15 31.21", "H 1.81 6.99 13.52", "H 2.95 8.30 13.24", "H 4.87 6.66 13.25", "H 3.76 5.34 13.59", "H 3.07 6.49 15.75", "H 4.23 7.78 15.42", "H 4.94 4.80 15.77", "H 6.11 6.08 15.43", "H 4.32 5.97 17.93", "H 5.50 7.23 17.58", "H 7.34 5.51 17.59", "H 6.16 4.25 17.94", "H 6.73 6.68 19.74", "H 5.55 5.41 20.09", "H 7.39 3.69 20.11", "H 8.58 4.95 19.77", "H 7.95 6.13 21.91", "H 6.77 4.86 22.26", "H 9.80 4.41 21.95", "H 8.62 3.14 22.30", "H 9.17 5.59 24.08", "H 7.99 4.33 24.43", "H 11.02 3.88 24.13", "H 9.84 2.61 24.48", "H 10.38 5.07 26.26", "H 9.20 3.81 26.62", "H 12.24 3.36 26.33", "H 11.06 2.09 26.68", "H 11.59 4.56 28.45", "H 10.41 3.30 28.80", "H 12.26 1.58 28.88", "H 13.45 2.84 28.53", "H 12.80 4.06 30.64", "H 11.62 2.80 31.00", "H 13.76 2.41 32.27", "H 14.66 2.32 30.74", "H 13.46 1.07 31.13", "H 2.37 8.08 9.74", "H 2.55 2.89 9.82", "H 5.42 -0.29 9.74"]}, "run_times": ["rev-vdW-DF2 relaxation of a molecule in VASP, with the learned potential PET-MAD-S choosing the steps, 2 runs (59 atoms): 527 to 528 s each on 32 vCPUs (AMD EPYC).", "single points of a molecule in VASP, in rev-vdW-DF2, optB88-vdW, BEEF-vdW (59 atoms): 360 s on 32 vCPUs (Intel Xeon).", "single points of a molecule in VASP, in r²SCAN+rVV10 (59 atoms): 431 s on 32 vCPUs (AMD EPYC).", "search over packings with the learned potential PET-MAD-S and D3, 6 runs (81 to 225 atoms): 1,026 to 3,701 s each on 32 vCPUs (AMD EPYC, Intel Xeon).", "rev-vdW-DF2 relaxation in VASP, with the learned potential PET-MAD-S choosing the steps, 6 runs (83 to 225 atoms): 471 to 3,063 s each on 32 vCPUs (AMD EPYC).", "rev-vdW-DF2 relaxation in VASP, with the learned potential PET-MAD-S choosing the steps, 4 runs (24 to 48 atoms): 428 to 2,333 s each on 16 vCPUs (AMD EPYC, Intel Xeon).", "single points in VASP, in rev-vdW-DF2, optB88-vdW, BEEF-vdW, 2 runs (83 to 225 atoms): 267 to 1,745 s each on 32 vCPUs (AMD EPYC, Intel Xeon).", "single points in VASP, in r²SCAN+rVV10, 4 runs (24 to 225 atoms): 521 to 3,239 s each on 32 vCPUs (AMD EPYC, Intel Xeon).", "single points in VASP, in rev-vdW-DF2, with spin, 2 runs (83 to 225 atoms): 403 to 2,086 s each on 32 vCPUs (AMD EPYC).", "single points in VASP, in rev-vdW-DF2, optB88-vdW, BEEF-vdW, 2 runs (24 to 48 atoms): 614 to 2,012 s each on 16 vCPUs (AMD EPYC, Intel Xeon).", "search over packings with the learned potential PET-MAD-S and D3, 6 runs (35 to 83 atoms): 246 to 770 s each on 16 vCPUs (AMD EPYC, Intel Xeon)."]}